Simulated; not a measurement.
{"property": "how strain changes a point defect's energies", "host": "4H-SiC", "formula": "SiC", "defect": "As on a site of Si paired with a vacancy of Si", "symbol": "As_Si–v_Si", "method": "Plane-wave PAW DFT, in a supercell of 400 sites with one k-point at Γ, Gaussian smearing of 0.01 eV and no symmetry, at 0 K and without vibrations, dispersion or spin–orbit coupling. Each charge starts from its own lowest site, structure and spin, which a search of many sites, rebonded shapes and random moves had found in r²SCAN and HSE06, without strain and with an older build. HSE06 relaxed the atoms to 0.005 eV/Å without strain, and to 0.01 at each strain of the series. DD-r²SCAN and r²SCAN each moved the atoms again, without strain. Each method has its own lattice and elastic constants, and its cutoff's middle is 390 eV in HSE06, 450 eV in DD-r²SCAN and 450 eV in r²SCAN. DD-r²SCAN is a dielectric-dependent global hybrid on r²SCAN, whose 15.1% of exact exchange is the inverse of r²SCAN's optical permittivity. G₀W₀ gives only the slope of the host's gap, on r²SCAN's orbitals and lattice and among 6×6×2 k-points. Each relaxed cell was searched for lower electronic states, with an open shell's net spin held. A strained one starts from the unstrained structure and magnetic order, so another form may come lower under strain. Dipoles come from the stress less the perfect supercell's, averaged over the defect's own symmetry. Charged formation energies have Kumagai and Oba's correction, with r²SCAN's static permittivity and its slope in the strain. Their dipoles take the band edge's own slope, in place of the program's estimated offset.", "known_error": "Against measurements, and as a share of their mean size, HSE06 missed the volumes of 12 dopants in Si, Ge, GaAs and diamond by 20% on average, the pressure shifts of 16 levels in Si, Ge, GaAs and InP by 19%, and the traceless dipoles of 6 defects in Si and diamond by 26%, with every clear sign right. Most of those levels' shifts are largely the band's own. No other host was checked, and so no oxide or nitride.", "definitions": "Strain and stress are positive in tension. The conventional cell's a lies along x and its b in the plane of x and y, and tensors are listed as xx, yy, zz, yz, xz and xy. The elastic dipole is minus the formation energy's slope in the strain, with the atoms' chemical potentials fixed. The relaxation volume is that energy's slope in the pressure, where 1 Å³ is 6.24 meV/GPa. It's the crystal's change of volume at a fixed number of sites. An atom's listed neighbours are only its nearest, and may leave out bonds that are over about a tenth longer. So these volumes and the series leave out the new site that a vacancy's atom may take elsewhere, which its formation volume and enthalpy would include. A charged defect's values depend on where its electrons go, and have the Fermi level tied to the valence band's top unless they name the conduction band. Where a strain splits either edge, dipoles and slopes take its mean, while the series takes the highest valence state and the lowest conduction one. Under biaxial strain the crystal is a film on the named plane with a free face, and under uniaxial stress a bar along the named direction with free sides, both by linear elasticity. Slopes are for the printed orientation under each equivalent plane or direction. The series takes at each sign the one that lowers the energy most, as if the defect could turn. Each charge is oriented and turned by itself, so the difference of two charges' printed slopes needn't be a level's. The values hold only for the printed form and its copies under the host's symmetry. Any form on an unlike site or along an unlike bond (basal instead of along c, or the reverse) wasn't strained, though it can lie close in energy and have slopes of the other sign.", "notes": ["At the charge -1: Another spin lay close in the search, so the spin is uncertain.", "By the search it can also take the charge 0 and +1, at which it wasn't strained."], "host_crystal": {"space_group": "P6_3mc", "a_b_c_Å": {"HSE06": [3.073, 3.073, 10.056], "DD-r²SCAN": [3.069, 3.069, 10.048], "r²SCAN": [3.078, 3.078, 10.077]}, "volume_per_atom_Å3": {"HSE06": 10.28, "DD-r²SCAN": 10.25, "r²SCAN": 10.33}, "bulk_modulus_GPa": {"HSE06": 233, "DD-r²SCAN": 235, "r²SCAN": 227}, "elastic_constants_in_HSE06_GPa": {"C11": 528, "C12": 115, "C13": 58, "C33": 577, "C44": 171, "C66": 207}, "band_gap_eV": {"HSE06": 3.15, "DD-r²SCAN": 3.51, "r²SCAN": 2.61}, "gap_under_pressure_meV_per_GPa": {"HSE06": 2.4, "DD-r²SCAN": 3.0, "r²SCAN": 2.2, "G₀W₀": 4.4}, "dipole_to_add_per_unit_charge_for_the_conduction_band_in_HSE06_eV": [-2.6, -2.6, 6.7, 0.0, 0.0, 0.0]}, "states": [{"charge": -1, "net_spin_μB": 2, "structure_in_HSE06": {"point_group_within_0.04_Å": "1", "in_words": "One As has 4 C at 1.82 to 1.95 Å, and lies on a site of Si, which in the perfect crystal has 4 neighbours at a mean 1.88 Å. A site of Si, which in the perfect crystal has 4 neighbours at a mean 1.88 Å, is empty, with 4 C at 2.01 to 2.08 Å from its middle. The largest moments, in μB, are 0.55 on C, 0.54 on C and 0.12 on C.", "nearest_atoms_Å": ["As 0.77 1.30 -0.01", "C 0.91 -0.37 -0.70", "C -0.79 2.26 -0.63", "C 0.77 1.35 1.92", "C 2.33 2.29 -0.62", "C -0.79 -1.31 2.02", "C -2.47 -0.32 -0.68", "C -0.77 -3.27 -0.68"]}, "Bader_charges_and_volumes_in_HSE06": "As +1.54 e and 10.6 Å³; the perfect host's C -2.87 e and 16.3 Å³; the perfect host's Si +2.87 e and 4.3 Å³", "elastic_dipole_eV": {"HSE06": [5.7, 4.7, 11.0, -0.6, -0.9, 0.6], "DD-r²SCAN": [5.6, 4.6, 11.4, -0.6, -0.8, 0.6], "r²SCAN": [5.5, 4.4, 11.0, -0.6, -0.9, 0.7]}, "relaxation_volume_Å3": {"HSE06": 4.9, "DD-r²SCAN": 4.9, "r²SCAN": 4.9}, "relaxation_volume_with_the_Fermi_level_at_the_conduction_band_Å3": {"HSE06": 4.5, "DD-r²SCAN": 4.5, "r²SCAN": 4.6}, "slopes_of_the_formation_energy": {"meV_per_%_of_biaxial_strain": {"(0 0 1)": {"HSE06": -82, "DD-r²SCAN": -82, "r²SCAN": -80}}, "meV_per_%_of_strain_under_uniaxial_stress": {"[1 0 0]": {"HSE06": -39, "DD-r²SCAN": -39, "r²SCAN": -39}, "[1 1 0]": {"HSE06": -35, "DD-r²SCAN": -35, "r²SCAN": -35}, "[0 1 0]": {"HSE06": -24, "DD-r²SCAN": -24, "r²SCAN": -22}}}}, {"charge": -2, "net_spin_μB": 1, "structure_in_HSE06": {"point_group_within_0.04_Å": "1", "in_words": "One As has 4 C at 1.81 to 1.96 Å, and lies on a site of Si, which in the perfect crystal has 4 neighbours at a mean 1.88 Å. A site of Si, which in the perfect crystal has 4 neighbours at a mean 1.88 Å, is empty, with 4 C at 2.05 to 2.09 Å from its middle. The largest moments, in μB, are 0.55 on C.", "nearest_atoms_Å": ["As 0.76 1.30 -0.01", "C 0.93 -0.37 -0.70", "C -0.79 2.26 -0.63", "C 0.77 1.36 1.92", "C 2.33 2.29 -0.61", "C -0.76 -1.31 2.06", "C -2.45 -0.34 -0.69", "C -0.77 -3.27 -0.69"]}, "Bader_charges_and_volumes_in_HSE06": "As +1.54 e and 10.6 Å³", "elastic_dipole_eV": {"HSE06": [7.8, 3.1, 14.7, -0.3, 0.3, 0.4], "DD-r²SCAN": [7.8, 3.0, 15.0, -0.4, 0.3, 0.3], "r²SCAN": [7.4, 2.5, 14.7, -0.3, 0.4, 0.6]}, "relaxation_volume_Å3": {"HSE06": 5.9, "DD-r²SCAN": 5.9, "r²SCAN": 5.8}, "relaxation_volume_with_the_Fermi_level_at_the_conduction_band_Å3": {"HSE06": 5.1, "DD-r²SCAN": 4.9, "r²SCAN": 5.1}, "slopes_of_the_formation_energy": {"meV_per_%_of_biaxial_strain": {"(0 0 1)": {"HSE06": -79, "DD-r²SCAN": -81, "r²SCAN": -73}}, "meV_per_%_of_strain_under_uniaxial_stress": {"[1 0 0]": {"HSE06": -60, "DD-r²SCAN": -62, "r²SCAN": -59}, "[1 1 0]": {"HSE06": -21, "DD-r²SCAN": -21, "r²SCAN": -21}, "[0 1 0]": {"HSE06": -13, "DD-r²SCAN": -15, "r²SCAN": -8}}}}, {"charge": -3, "net_spin_μB": 0, "structure_in_HSE06": {"point_group_within_0.1_Å": "m", "in_words": "One As has 4 C at 1.80 to 1.95 Å, and lies on a site of Si, which in the perfect crystal has 4 neighbours at a mean 1.89 Å. A site of Si, which in the perfect crystal has 4 neighbours at a mean 1.88 Å, is empty, with 4 C at 2.07 to 2.09 Å from its middle.", "nearest_atoms_Å": ["As 0.76 0.44 -1.22", "C 0.94 0.54 0.57", "C -0.80 -0.46 -1.94", "C 2.33 -0.47 -1.94", "C 0.76 2.25 -1.94", "C -0.76 -0.44 3.30", "C -0.76 -2.41 0.52", "C -2.47 0.55 0.52"]}, "Bader_charges_and_volumes_in_HSE06": "As +1.50 e and 10.9 Å³", "elastic_dipole_eV": {"HSE06": [7.3, 7.6, 16.5, 0.1, 0.3, -0.3], "DD-r²SCAN": [7.3, 7.7, 16.8, 0.2, 0.3, -0.3], "r²SCAN": [6.8, 7.1, 16.3, 0.2, 0.3, -0.3]}, "relaxation_volume_Å3": {"HSE06": 7.2, "DD-r²SCAN": 7.3, "r²SCAN": 7.2}, "relaxation_volume_with_the_Fermi_level_at_the_conduction_band_Å3": {"HSE06": 6.1, "DD-r²SCAN": 5.8, "r²SCAN": 6.1}, "slopes_of_the_formation_energy": {"meV_per_%_of_biaxial_strain": {"(0 0 1)": {"HSE06": -117, "DD-r²SCAN": -120, "r²SCAN": -110}}, "meV_per_%_of_strain_under_uniaxial_stress": {"[1 0 0], [1 1 0]": {"HSE06": -44, "DD-r²SCAN": -46, "r²SCAN": -42}, "[0 1 0]": {"HSE06": -50, "DD-r²SCAN": -52, "r²SCAN": -48}}}}], "levels": [{"transition": "(-1/-2)", "above_the_valence_band_eV": {"HSE06": 2.35, "DD-r²SCAN": 2.54, "r²SCAN": 1.99}, "growth_of_its_distance_from_the_valence_band_meV_per_GPa": {"HSE06": 6, "DD-r²SCAN": 6, "r²SCAN": 6}, "growth_of_its_distance_from_the_conduction_band_meV_per_GPa": {"HSE06": -4, "DD-r²SCAN": -3, "r²SCAN": -3}}, {"transition": "(-2/-3)", "notes": ["These charges' lowest forms are different centres, on unlike sites, along unlike axes or with their parts exchanged. So this level and its shifts hold only if the defect can move from one to the other."], "above_the_valence_band_eV": {"HSE06": 2.82, "DD-r²SCAN": 3.02, "r²SCAN": 2.45}, "growth_of_its_distance_from_the_valence_band_meV_per_GPa": {"HSE06": 8, "DD-r²SCAN": 9, "r²SCAN": 8}, "growth_of_its_distance_from_the_conduction_band_meV_per_GPa": {"HSE06": -6, "DD-r²SCAN": -6, "r²SCAN": -6}}], "agreement_of_the_methods": "Each of the defect's volumes and slopes has 3 methods. Of the 20 that aren't close to zero, they agree on every sign, and their range is a median 4% of the largest size. They agree on the order of the charges' volumes.", "series_in_HSE06": {"hydrostatic_pressure": {"volume_change_%": [-1.5, 0.0, 1.5], "pressure_GPa": [3.6, 0.0, -3.38], "band_gap_eV": [3.154, 3.146, 3.137], "charge_-1": {"change_in_formation_energy_meV": [101, 0, -112], "mean_distance_from_As_to_its_4_nearest_C_Å": [1.897, 1.906, 1.915], "mean_distance_from_an_empty_site_of_Si_to_its_neighbours_Å": [2.026, 2.054, 2.082]}, "charge_-2": {"change_in_formation_energy_meV": [122, 0, -132], "mean_distance_from_As_to_its_4_nearest_C_Å": [1.898, 1.907, 1.916], "mean_distance_from_an_empty_site_of_Si_to_its_neighbours_Å": [2.039, 2.067, 2.094]}, "charge_-3": {"change_in_formation_energy_meV": [151, 0, -161], "mean_distance_from_As_to_its_4_nearest_C_Å": [1.901, 1.91, 1.919], "mean_distance_from_an_empty_site_of_Si_to_its_neighbours_Å": [2.057, 2.085, 2.112]}, "(-1/-2)_above_the_valence_band_eV": [2.368, 2.348, 2.328], "(-2/-3)_between_different_centres_above_the_valence_band_eV": [2.851, 2.821, 2.793]}, "biaxial_strain_on_(0 0 1)": {"strain_%": [-2.0, -1.0, 0.0, 1.0, 2.0], "stress_GPa": [-13.71, -6.58, 0.0, 6.06, 11.62], "volume_change_per_unit_strain": 1.8, "band_gap_eV": [2.986, 3.073, 3.146, 3.145, 3.042], "rise_of_the_valence_top_beyond_its_mean_slope_meV": [14, 3, 0, 62, 158], "charge_-1": {"change_in_formation_energy_meV": [53, 55, 0, -164, -399], "mean_distance_from_As_to_its_4_nearest_C_Å": [1.889, 1.898, 1.906, 1.915, 1.924], "mean_distance_from_an_empty_site_of_Si_to_its_neighbours_Å": [1.981, 2.018, 2.054, 2.089, 2.123]}, "charge_-2": {"change_in_formation_energy_meV": [46, 51, 0, -222, -547], "mean_distance_from_As_to_its_4_nearest_C_Å": [1.889, 1.898, 1.907, 1.916, 1.925], "mean_distance_from_an_empty_site_of_Si_to_its_neighbours_Å": [1.995, 2.031, 2.067, 2.103, 2.139]}, "charge_-3": {"change_in_formation_energy_meV": [114, 87, 0, -321, -778], "mean_distance_from_As_to_its_4_nearest_C_Å": [1.887, 1.898, 1.91, 1.922, 1.935], "mean_distance_from_an_empty_site_of_Si_to_its_neighbours_Å": [2.014, 2.049, 2.085, 2.121, 2.159]}, "(-1/-2)_above_the_valence_band_eV": [2.341, 2.344, 2.348, 2.29, 2.199], "(-2/-3)_between_different_centres_above_the_valence_band_eV": [2.89, 2.858, 2.821, 2.722, 2.591]}, "uniaxial_stress_along_[1 0 0]_unless_another_is_named": {"strain_%": [-1.0, 0.0, 1.0], "stress_GPa": [-5.12, 0.0, 4.87], "volume_change_per_unit_strain": 0.71, "band_gap_eV": [3.04, 3.146, 3.068], "rise_of_the_valence_top_beyond_its_mean_slope_meV": [55, 0, 50], "charge_-1": {"direction": ["[0 1 0]", null, "[1 0 0]"], "change_in_formation_energy_meV": [-40, 0, -98], "mean_distance_from_As_to_its_4_nearest_C_Å": [1.902, 1.906, 1.91], "mean_distance_from_an_empty_site_of_Si_to_its_neighbours_Å": [2.039, 2.054, 2.067]}, "charge_-2": {"direction": ["[0 1 0]", null, "[1 0 0]"], "change_in_formation_energy_meV": [-109, 0, -166], "mean_distance_from_As_to_its_4_nearest_C_Å": [1.903, 1.907, 1.912], "mean_distance_from_an_empty_site_of_Si_to_its_neighbours_Å": [2.051, 2.067, 2.079]}, "charge_-3": {"direction": ["[1 0 0]", null, "[0 1 0]"], "change_in_formation_energy_meV": [-129, 0, -207], "mean_distance_from_As_to_its_4_nearest_C_Å": [1.906, 1.91, 1.915], "mean_distance_from_an_empty_site_of_Si_to_its_neighbours_Å": [2.07, 2.085, 2.099]}, "(-1/-2)_above_the_valence_band_eV": [2.279, 2.348, 2.279], "(-2/-3)_between_different_centres_above_the_valence_band_eV": [2.802, 2.821, 2.78]}}, "run_times": ["HSE06 relaxation and search for lower states of the perfect supercell, in the DFT code (400 atoms): 36 s on one H200.", "HSE06 relaxation and search for lower states, in the DFT code, 3 runs (399 atoms): 35 to 39 s each on one H100.", "HSE06 relaxations and searches for lower states under strain of the perfect supercell, in the DFT code, 4 runs (400 atoms): 63 to 113 s each on one H200.", "HSE06 relaxations and searches for lower states under strain, in the DFT code, 3 runs (399 atoms): 220 to 252 s each on one H100.", "DD-r²SCAN relaxation and search for lower states of the perfect supercell, in the DFT code (400 atoms): 45 s on one H100.", "DD-r²SCAN relaxation and search for lower states, in the DFT code, 3 runs (399 atoms): 45 to 56 s each on one H100.", "r²SCAN relaxation and search for lower states of the perfect supercell, in the DFT code (400 atoms): 122 s on 16 vCPUs (AMD EPYC).", "r²SCAN relaxation and search for lower states, in the DFT code, 3 runs (399 atoms): 193 to 398 s each on 16 vCPUs (AMD EPYC 9755)."]}